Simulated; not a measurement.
{"subject": "Diffusion of C as an interstitial along the (101) twin boundary of NiSi (MnP type)", "series": ["Interstitials diffusing along the (101) twin boundary of NiSi (MnP type), in which the moving element changes", "Diffusion of C as an interstitial along grain boundaries of NiSi (MnP type), in which the boundary changes"], "method": "Plane-wave PAW r²SCAN, at a cutoff of 480 eV, with no spin–orbit coupling, zero-point energy, tunnelling or entropy. The periodic cell has 224 sites and one defect, 10.1 Å from its images. Its size is fixed, as are the atoms at its second boundary, 13.3 Å away. The perfect crystal's cell has 96 sites, and meshes that are about as dense. A learned potential proposed the defect's forms and the hops between them, some of several atoms at once, within about 4.5 Å of the boundary. An optimiser of ours then relaxed on r²SCAN's forces the forms that might be lowest, and the forms and saddles of the lowest routes, aiming at 0.03 eV/Å, on 4 k-points and with a Gaussian smearing of 0.25 eV. Those runs had no spin. For some lesser hop it found only a path that stays under the route's top, and no saddle. Hops in which atoms pass from site to site in a ring round the cell, or that take an antisite about half its width from the rest of the defect, were left out. Each relaxed hop was traced from end to end, in steps that move no atom by more than about 1 Å, so a short one may have no points but its ends and its top. No frequencies were calculated. Each energy is a single point on 21 k-points, with a search for lower electronic states, extrapolated from a smearing of 0.15 eV. There the program solves a few k-points and interpolates to the rest, and the search's trials take a coarser mesh. The other methods are such single points on r²SCAN's deciding structures, on 21 k-points, scaled to their own volume of NiSi: PBEsol (390 eV, lengths × 0.9978) and RPBE (390 eV, lengths × 1.0162). Lengths, charges and moments are r²SCAN's. A route is a chain of hops that carries C on without end, at least partly along the named direction, and its migration barrier is its highest point over that defect's lowest form. Each migration barrier counts from the lowest state in its own cell, so where the boundary binds the mover it can have a higher one than the crystal and still carry more.", "known_errors": "In random cases without a gap, a second search, twice as hard and on another potential, changed the easiest direction's value by 0.03 eV on average (2% of the mean value), and by over 0.1 eV in 4 of 32, and the other direction's by 0.02 eV on average (1% of the mean value), and by over 0.1 eV in 3 of 32. In tests, mostly of metals' grain boundaries, a new search in a cell of about twice the area changed the easiest direction's value by 0.15 eV on average (8% of the mean value), and by over 0.1 eV in 7 of 12, and the other direction's by 0.13 eV on average (6% of the mean value), and by over 0.1 eV in 3 of 11. One ordered boundary or interface at 0 K isn't a real one, which is more disordered and has many routes.", "lab_check": "Too few measurements could be compared to pass or fail our migration barriers in conducting compounds. The mean error of r²SCAN was 1.56 eV for 3 loosely measured activation energies of guests in films of TiN (205% of their size, with all of ours too high). Such measurements disagree widely, and a film may have open gaps between its grains.", "clean_boundary": {"method": "r²SCAN", "crystal": "MnP type", "disorientation_deg": 85.01, "energy_J_m2": 0.573, "excess_volume_A": 0.15, "roomiest_hole_radius_A": 2.06, "roomiest_hole_radius_in_the_bulk_A": 1.93, "repeat_in_coincidence_cells": 2, "found_by": "A search of 978 trials on interatomic potentials, ranked by the learned PET-MAD, varied the grains' slide, the boundary's number of atoms and its repeat, at the crystal's composition. r²SCAN relaxed the lowest candidates, and this is the lowest of those that ended soundly, or the simplest that ties with it."}, "doubts": ["Some of these results are doubtful; see the notes after them."], "in_the_perfect_crystal": [{"defect": "C as an interstitial", "searched": {"PET-MAD": {"starts": 41, "forms": 6, "paths": 120}, "r²SCAN": {"forms": 4, "paths": 4, "further_tops_looked_at": 19}}, "forms": [{"form": "A", "C": {"neighbours_A": {"Si": [1.81, 1.89, 2.3], "Ni": [1.9, 1.93, 1.99]}, "next_atom_beyond_those_A": 2.83, "Voronoi_volume_A3": 8.2, "Bader_charge_e": -2.1}, "over_the_lowest_form_eV": {"r²SCAN": 0.0}}, {"form": "B", "C": {"neighbours_A": {"Si": [1.91, 1.91, 2.12, 2.17], "Ni": [2.02, 2.05]}, "next_atom_beyond_those_A": 3.16, "Voronoi_volume_A3": 9.1, "Bader_charge_e": -2.26}, "atoms_between_sites": ["C", "Ni"], "host_atoms_well_off_their_sites": 1, "over_the_lowest_form_eV": {"r²SCAN": 0.18}}, {"form": "C", "C": {"neighbours_A": {"Ni": [1.83, 1.97], "Si": [1.83, 1.88, 1.96]}, "next_atom_beyond_those_A": 2.87, "Voronoi_volume_A3": 8.4, "Bader_charge_e": -2.24}, "over_the_lowest_form_eV": {"r²SCAN": 0.84}}], "main_hops": [{"hop": 1, "between_forms": ["B", "C"], "atoms_that_move_A": [["C", 1.44], ["Ni", 1.25]], "C_at_the_top": {"neighbours_A": {"Ni": [1.8, 2.0], "Si": [1.8, 1.86]}, "next_atom_beyond_those_A": 2.46, "Voronoi_volume_A3": 9.0, "Bader_charge_e": -1.89}, "top_over_its_two_ends_eV": {"r²SCAN": [0.76, 0.09]}, "top_over_the_lowest_form_eV": {"r²SCAN": 0.93}}, {"hop": 2, "between_forms": ["B", "C"], "atoms_that_move_A": [["C", 1.68], ["Ni", 1.27]], "C_at_the_top": {"neighbours_A": {"Ni": [1.81, 1.89], "Si": [1.83, 1.88]}, "next_atom_beyond_those_A": 2.22, "Voronoi_volume_A3": 8.5, "Bader_charge_e": -2.11}, "top_over_its_two_ends_eV": {"r²SCAN": [0.84, 0.18]}, "top_over_the_lowest_form_eV": {"r²SCAN": 1.02}}], "lowest_route_in_any_direction": {"hops_in_a_repeat": 4, "repeat_A": 5.11, "highest_hop": 2, "migration_barrier_eV": {"r²SCAN": 1.02, "PBEsol": 0.94, "RPBE": 0.89}}}], "at_the_boundary": [{"defect": "C as an interstitial", "searched": {"PET-MAD": {"starts": 142, "forms": 63, "paths": 416}, "r²SCAN": {"forms": 17, "paths": 14, "further_tops_looked_at": 15}}, "forms": [{"form": "A", "C": {"height_A": 1.68, "neighbours_A": {"Si": [1.88, 1.89, 1.89, 2.02], "Ni": [2.03]}, "next_atom_beyond_those_A": 3.11, "Voronoi_volume_A3": 9.3, "Bader_charge_e": -2.69}, "atoms_between_sites": ["C", "Ni", "Si"], "host_atoms_well_off_their_sites": 2, "over_the_lowest_form_eV": {"r²SCAN": 0.0}}, {"form": "B", "C": {"height_A": 0.15, "neighbours_A": {"Si": [1.94], "Ni": [1.96, 1.96, 1.98, 2.14, 2.15]}, "next_atom_beyond_those_A": 2.83, "Voronoi_volume_A3": 8.9, "Bader_charge_e": -1.31}, "over_the_lowest_form_eV": {"r²SCAN": 0.11}}, {"form": "C", "C": {"height_A": 0.05, "neighbours_A": {"Si": [1.97, 2.16], "Ni": [2.01, 2.02, 2.02, 2.27, 2.27]}, "next_atom_beyond_those_A": 2.98, "Voronoi_volume_A3": 8.9, "Bader_charge_e": -1.49}, "over_the_lowest_form_eV": {"r²SCAN": 0.14}}, {"form": "D", "C": {"height_A": 0.76, "neighbours_A": {"Si": [1.85, 1.92, 2.09], "Ni": [1.98, 2.0]}, "next_atom_beyond_those_A": 2.75, "Voronoi_volume_A3": 10.1, "Bader_charge_e": -2.08}, "atoms_between_sites": ["C", "Ni", "Si"], "host_atoms_well_off_their_sites": 2, "over_the_lowest_form_eV": {"r²SCAN": 0.33}}, {"form": "E", "C": {"height_A": 0.76, "neighbours_A": {"Si": [1.85, 1.92, 2.08], "Ni": [1.98, 2.0]}, "next_atom_beyond_those_A": 2.75, "Voronoi_volume_A3": 10.1, "Bader_charge_e": -2.09}, "atoms_between_sites": ["C", "Ni", "Si"], "host_atoms_well_off_their_sites": 2, "over_the_lowest_form_eV": {"r²SCAN": 0.33}}, {"form": "F", "C": {"height_A": 0.76, "neighbours_A": {"Si": [1.85, 1.92, 2.09], "Ni": [1.98, 2.0]}, "next_atom_beyond_those_A": 2.76, "Voronoi_volume_A3": 10.1, "Bader_charge_e": -2.07}, "atoms_between_sites": ["C", "Ni"], "host_atoms_well_off_their_sites": 1, "over_the_lowest_form_eV": {"r²SCAN": 0.34}}, {"form": "G", "C": {"height_A": 0.76, "neighbours_A": {"Si": [1.85, 1.92, 2.09], "Ni": [1.98, 2.0]}, "next_atom_beyond_those_A": 2.75, "Voronoi_volume_A3": 10.1, "Bader_charge_e": -2.08}, "atoms_between_sites": ["C", "Ni", "Si"], "host_atoms_well_off_their_sites": 1, "over_the_lowest_form_eV": {"r²SCAN": 0.34}}, {"form": "H", "C": {"height_A": 0.57, "neighbours_A": {"Ni": [1.95, 1.96], "Si": [1.97, 1.99, 2.05, 2.05]}, "next_atom_beyond_those_A": 3.09, "Voronoi_volume_A3": 8.9, "Bader_charge_e": -2.29}, "atoms_between_sites": ["C", "Ni"], "host_atoms_well_off_their_sites": 1, "over_the_lowest_form_eV": {"r²SCAN": 0.92}}, {"form": "I", "C": {"height_A": 0.57, "neighbours_A": {"Ni": [1.95, 1.96], "Si": [1.97, 1.99, 2.05, 2.05]}, "next_atom_beyond_those_A": 3.1, "Voronoi_volume_A3": 8.9, "Bader_charge_e": -2.29}, "atoms_between_sites": ["C", "Ni"], "host_atoms_well_off_their_sites": 1, "over_the_lowest_form_eV": {"r²SCAN": 0.92}}, {"form": "J", "C": {"height_A": 0.23, "neighbours_A": {"Si": [1.81, 2.0, 2.41], "Ni": [2.0, 2.04, 2.06, 2.07]}, "next_atom_beyond_those_A": 2.99, "Voronoi_volume_A3": 8.2, "Bader_charge_e": -1.85}, "atoms_between_sites": ["C", "Si"], "host_atoms_well_off_their_sites": 1, "over_the_lowest_form_eV": {"r²SCAN": 1.06}}], "main_hops": [{"hop": 1, "between_forms": ["C", "G"], "atoms_that_move_A": [["C", 2.47], ["Ni", 1.44]], "C_at_the_top": {"height_A": 0.71, "neighbours_A": {"Ni": [1.88, 1.96, 2.26], "Si": [1.92, 2.07]}, "next_atom_beyond_those_A": 2.6, "Voronoi_volume_A3": 10.0, "Bader_charge_e": -1.45}, "top_over_its_two_ends_eV": {"r²SCAN": [0.72, 0.52]}, "top_over_the_lowest_form_eV": {"r²SCAN": 0.86}}, {"hop": 2, "between_forms": ["I", "F"], "atoms_that_move_A": [["Ni", 1.96]], "Ni_at_the_top": {"height_A": 0.11, "neighbours_A": {"C": [1.83]}, "next_atom_beyond_those_A": 2.28, "Voronoi_volume_A3": 11.7, "Bader_charge_e": -0.03}, "top_over_its_two_ends_eV": {"r²SCAN": [0.26, 0.85]}, "top_over_the_lowest_form_eV": {"r²SCAN": 1.18}}, {"hop": 3, "between_forms": ["H", "G"], "atoms_that_move_A": [["Ni", 1.95]], "Ni_at_the_top": {"height_A": 0.11, "neighbours_A": {"C": [1.84]}, "next_atom_beyond_those_A": 2.28, "Voronoi_volume_A3": 11.7, "Bader_charge_e": -0.02}, "top_over_its_two_ends_eV": {"r²SCAN": [0.27, 0.85]}, "top_over_the_lowest_form_eV": {"r²SCAN": 1.19}}, {"hop": 4, "between_forms": ["I", "E"], "atoms_that_move_A": [["Ni", 1.92]], "Ni_at_the_top": {"height_A": 0.11, "neighbours_A": {"C": [1.84]}, "next_atom_beyond_those_A": 2.32, "Voronoi_volume_A3": 11.7, "Bader_charge_e": 0.01}, "top_over_its_two_ends_eV": {"r²SCAN": [0.27, 0.85]}, "top_over_the_lowest_form_eV": {"r²SCAN": 1.19}}, {"hop": 5, "between_forms": ["H", "D"], "atoms_that_move_A": [["Ni", 1.93]], "Ni_at_the_top": {"height_A": 0.11, "neighbours_A": {"C": [1.84]}, "next_atom_beyond_those_A": 2.32, "Voronoi_volume_A3": 11.7, "Bader_charge_e": 0.02}, "top_over_its_two_ends_eV": {"r²SCAN": [0.27, 0.85]}, "top_over_the_lowest_form_eV": {"r²SCAN": 1.19}}, {"hop": 6, "between_forms": ["C", "J"], "atoms_that_move_A": [["C", 1.76], ["Si", 0.89]], "C_at_the_top": {"height_A": 0.15, "neighbours_A": {"Si": [1.81], "Ni": [1.85, 1.92, 2.07]}, "next_atom_beyond_those_A": 2.43, "Voronoi_volume_A3": 9.9, "Bader_charge_e": -1.33}, "top_over_its_two_ends_eV": {"r²SCAN": [1.13, 0.22]}, "top_over_the_lowest_form_eV": {"r²SCAN": 1.27}}, {"hop": 7, "between_forms": ["J", "F"], "atoms_that_move_A": [["C", 1.45], ["Ni", 1.28]], "C_at_the_top": {"height_A": 0.24, "neighbours_A": {"Si": [1.83, 1.95], "Ni": [1.86, 1.95, 2.08]}, "next_atom_beyond_those_A": 2.4, "Voronoi_volume_A3": 8.2, "Bader_charge_e": -1.88}, "top_over_its_two_ends_eV": {"r²SCAN": [0.29, 1.01]}, "top_over_the_lowest_form_eV": {"r²SCAN": 1.35}}], "lowest_route_along_[010]": {"hops_in_a_repeat": 8, "repeat_A": {"[010]": 6.69, "[-101]": 0.0}, "highest_hop": 5, "migration_barrier_eV": {"r²SCAN": 1.19, "PBEsol": 1.12, "RPBE": 1.03}}, "lowest_route_along_[-101]": {"hops_in_a_repeat": 8, "repeat_A": {"[010]": 0.0, "[-101]": 7.56}, "highest_hop": 7, "migration_barrier_eV": {"r²SCAN": 1.35, "PBEsol": 1.26, "RPBE": 1.23}}}], "result": {"in the perfect crystal": {"migration_barrier_eV": {"r²SCAN": 1.02, "PBEsol": 0.94, "RPBE": 0.89}}, "along [010]": {"migration_barrier_eV": {"r²SCAN": 1.19, "PBEsol": 1.12, "RPBE": 1.03}}, "along [-101]": {"migration_barrier_eV": {"r²SCAN": 1.35, "PBEsol": 1.26, "RPBE": 1.23}}, "segregation_energy_eV_negative_if_bound": {"r²SCAN": -1.46, "PBEsol": -1.34, "RPBE": -1.26}, "easiest_top_over_the_lowest_state_in_the_perfect_crystal_eV": {"r²SCAN": -0.27, "PBEsol": -0.22, "RPBE": -0.23}, "easiest_direction_less_the_perfect_crystal_eV": {"r²SCAN": 0.17, "PBEsol": 0.18, "RPBE": 0.13}, "agreement": "The methods agree on the sign. In r²SCAN, PBEsol and RPBE the migration barrier is higher along the boundary. They span 0.05 eV, or 28% of the largest.", "with_the_segregation_energy_counted": {"about": "That difference plus the segregation energy is the change in the activation energy of the flux that this defect carries, while it's dilute and in equilibrium with the perfect crystal. A strongly bound one soon fills its sites, and then gains less. Another defect may carry more.", "easiest_direction_less_the_perfect_crystal_eV": {"r²SCAN": -1.29, "PBEsol": -1.16, "RPBE": -1.12}, "agreement": "The methods agree on the sign. In r²SCAN, PBEsol and RPBE that flux has a lower activation energy along the boundary. They span 0.17 eV, or 13% of the largest."}, "log10_rates": {"about": "The common logarithm of (kT/h) exp(−E/kT), per second, with that migration barrier as E. The prefactor is assumed, and entropies and correlation are left out, so it may be off by a few powers of ten. It's for a defect that is already there.", "at_100_C": {"easiest direction": {"r²SCAN": -3.2, "PBEsol": -2.2, "RPBE": -1.0, "spread": 2.2}, "perfect crystal": {"r²SCAN": -0.9, "PBEsol": 0.2, "RPBE": 0.9, "spread": 1.8}}, "at_400_C": {"easiest direction": {"r²SCAN": 4.2, "PBEsol": 4.8, "RPBE": 5.4, "spread": 1.2}, "perfect crystal": {"r²SCAN": 5.5, "PBEsol": 6.1, "RPBE": 6.5, "spread": 1.0}}}}, "structures": {"of": "C as an interstitial, at the boundary, relaxed in r²SCAN", "cell_A": [[6.6893, 7.5588, 0.0], [-6.6893, 7.5588, 0.0], [0.0, 0.0, 26.6576]], "boundary_at_z_A": 13.33, "symbols": "Si Si Ni Ni Ni Ni Ni Si Si Ni Ni Si Si Ni Ni Ni Ni Ni Si Si Si Si Ni Ni Ni Ni Ni Si Si Ni Ni Si Si Ni Ni Ni Ni Ni Si Si Si Si Si Si Si Si Ni Ni Ni Ni Ni Ni Ni Ni Si Si Si Si Si Si Si Si Ni Ni Ni Ni Ni Ni Ni Ni Si Si Si Si Si Si Ni Si Si Ni Ni Ni Ni Ni Si Si Si Si Ni Ni Ni Ni Ni Si Si Ni Si Si Si Si Si Si Ni Ni Ni Ni Ni Ni Ni Ni Si Si Si Si Si Si Si Si Ni Ni Ni Ni Ni Ni Ni Ni Si Si Si Si Si Si Si Si Si Si Si Si Ni Ni Ni Ni Ni Ni Ni Ni Si Si Si Si Si Si Si Si Ni Ni Ni Ni Ni Ni Ni Ni Si Si Si Si Si Si Ni Si Si Ni Ni Ni Ni Ni Si Si Si Si Ni Ni Ni Ni Ni Si Si Ni Si Si Si Si Si Si Ni Ni Ni Ni Ni Ni Ni Ni Si Si Si Si Si Si Si Si Ni Ni Ni Ni Ni Ni Ni Ni Si Si Si Si Si Si C", "lowest_form_A": [[2.51, 5.13, 0.21], [5.85, 4.46, 0.3], [0.57, 6.38, 0.34], [4.44, 6.38, 0.34], [0.96, 4.14, 1.7], [4.05, 4.14, 1.7], [2.51, 0.21, 1.78], [0.84, 1.82, 1.82], [4.18, 1.82, 1.82], [5.85, 0.26, 1.91], [5.85, 4.04, 24.75], [0.84, 5.6, 24.84], [4.18, 5.6, 24.84], [2.51, 3.99, 24.88], [0.96, 0.36, 24.96], [4.05, 0.36, 24.96], [4.44, 2.61, 26.31], [0.57, 2.6, 26.31], [5.85, 0.68, 26.36], [2.51, 1.35, 26.45], [2.51, 12.69, 0.21], [5.85, 12.02, 0.3], [0.57, 13.94, 0.34], [4.44, 13.94, 0.34], [0.96, 11.7, 1.7], [4.05, 11.7, 1.7], [2.51, 7.77, 1.78], [0.84, 9.38, 1.82], [4.18, 9.38, 1.82], [5.85, 7.82, 1.91], [5.85, 11.6, 24.75], [0.84, 13.16, 24.84], [4.18, 13.16, 24.84], [2.51, 11.55, 24.88], [0.96, 7.92, 24.96], [4.05, 7.92, 24.96], [4.44, 10.16, 26.31], [0.57, 10.16, 26.31], [5.85, 8.24, 26.36], [2.51, 8.91, 26.45], [0.83, 6.3, 2.58], [4.18, 6.3, 2.58], [5.85, 4.37, 3.19], [2.51, 4.4, 3.31], [2.51, 1.3, 3.83], [5.85, 1.3, 3.88], [0.84, 2.86, 4.03], [4.18, 2.86, 4.03], [2.5, 6.61, 4.13], [5.85, 6.58, 4.14], [4.18, 0.65, 5.45], [0.85, 0.66, 5.46], [5.85, 4.36, 5.5], [2.51, 4.36, 5.54], [4.18, 5.94, 5.67], [0.84, 5.95, 5.69], [4.18, 2.85, 6.3], [0.84, 2.86, 6.31], [5.84, 0.93, 7.03], [2.52, 0.94, 7.03], [5.86, 5.39, 7.62], [2.5, 5.4, 7.64], [4.18, 6.97, 7.79], [0.82, 6.98, 7.81], [5.83, 3.13, 7.89], [2.53, 3.14, 7.89], [0.83, 4.75, 9.17], [4.18, 4.75, 9.2], [5.84, 0.91, 9.3], [2.52, 0.91, 9.3], [0.84, 2.47, 9.44], [4.18, 2.55, 9.63], [4.18, 6.92, 10.02], [0.84, 6.95, 10.1], [5.86, 5.04, 10.74], [2.5, 5.04, 10.74], [0.86, 3.52, 11.43], [5.91, 1.86, 11.49], [2.45, 1.86, 11.48], [4.18, 1.0, 12.92], [5.75, 7.22, 11.61], [2.61, 7.22, 11.61], [2.25, 5.02, 13.0], [6.11, 5.02, 13.0], [0.86, 6.87, 13.07], [4.18, 6.51, 13.13], [4.18, 3.79, 13.11], [0.81, 3.17, 13.66], [6.41, 1.21, 13.64], [1.94, 1.21, 13.64], [5.67, 3.47, 14.96], [2.69, 3.47, 14.96], [4.18, 7.37, 15.18], [2.52, 5.77, 15.21], [5.84, 5.77, 15.21], [0.86, 7.32, 15.28], [2.53, 1.28, 15.8], [5.83, 1.28, 15.81], [0.87, 3.22, 16.51], [4.18, 3.16, 16.62], [4.18, 6.28, 17.21], [0.84, 6.28, 17.24], [5.85, 4.7, 17.37], [2.51, 4.7, 17.37], [4.18, 0.97, 17.44], [0.88, 1.02, 17.46], [2.5, 6.93, 18.8], [5.85, 6.93, 18.81], [0.85, 3.21, 18.83], [4.18, 3.21, 18.86], [2.52, 1.62, 19.0], [5.83, 1.61, 19.02], [2.51, 4.72, 19.63], [5.85, 4.72, 19.64], [0.82, 6.64, 20.36], [4.18, 6.65, 20.37], [0.84, 2.18, 20.96], [4.18, 2.18, 20.97], [2.51, 0.59, 21.11], [5.85, 0.59, 21.16], [0.84, 4.44, 21.2], [4.18, 4.44, 21.21], [5.85, 2.8, 22.52], [2.51, 2.83, 22.52], [0.83, 6.65, 22.63], [4.18, 6.65, 22.63], [5.85, 5.08, 22.78], [2.51, 5.08, 22.83], [2.51, 0.62, 23.34], [5.85, 0.59, 23.46], [0.83, 2.52, 24.07], [4.18, 2.52, 24.07], [0.83, 13.86, 2.58], [4.18, 13.86, 2.58], [5.85, 11.92, 3.19], [2.51, 11.96, 3.32], [2.5, 8.86, 3.83], [5.86, 8.86, 3.89], [0.82, 10.42, 4.03], [4.18, 10.42, 4.03], [2.51, 14.16, 4.13], [5.85, 14.13, 4.14], [4.18, 8.21, 5.46], [0.84, 8.22, 5.46], [5.86, 11.92, 5.5], [2.5, 11.92, 5.54], [4.18, 13.5, 5.68], [0.83, 13.51, 5.69], [4.18, 10.41, 6.29], [0.82, 10.42, 6.31], [5.85, 8.48, 7.03], [2.51, 8.48, 7.03], [5.84, 12.94, 7.63], [2.51, 12.95, 7.64], [4.18, 14.53, 7.78], [0.85, 14.54, 7.81], [5.85, 10.68, 7.87], [2.51, 10.68, 7.87], [0.84, 12.31, 9.17], [4.18, 12.28, 9.19], [5.86, 8.47, 9.3], [2.49, 8.47, 9.3], [0.82, 10.03, 9.44], [4.18, 10.03, 9.49], [4.18, 14.48, 10.02], [0.83, 14.51, 10.1], [5.87, 12.57, 10.73], [2.49, 12.57, 10.73], [0.8, 11.08, 11.43], [5.84, 9.53, 11.51], [2.51, 9.54, 11.52], [4.18, 11.14, 11.52], [5.8, 14.72, 11.6], [2.56, 14.72, 11.6], [2.26, 12.52, 12.98], [6.1, 12.52, 12.98], [0.81, 14.43, 13.07], [4.18, 13.82, 13.13], [4.18, 10.11, 13.54], [0.86, 10.72, 13.66], [6.04, 8.74, 13.69], [2.32, 8.74, 13.69], [5.73, 11.01, 15.05], [2.63, 11.01, 15.06], [4.18, 14.89, 15.14], [2.5, 13.32, 15.16], [5.86, 13.31, 15.17], [0.81, 14.88, 15.28], [2.5, 8.85, 15.94], [5.86, 8.85, 15.94], [0.8, 10.78, 16.51], [4.18, 10.75, 16.66], [4.18, 13.82, 17.16], [0.83, 13.84, 17.24], [5.87, 12.26, 17.37], [2.49, 12.26, 17.37], [4.18, 8.54, 17.48], [0.79, 8.58, 17.46], [2.52, 14.47, 18.79], [5.84, 14.47, 18.8], [0.81, 10.77, 18.83], [4.18, 10.76, 18.89], [2.49, 9.19, 19.0], [5.87, 9.18, 19.01], [2.5, 12.27, 19.63], [5.86, 12.26, 19.64], [0.84, 14.2, 20.36], [4.18, 14.19, 20.37], [0.83, 9.74, 20.96], [4.18, 9.72, 20.98], [2.5, 8.15, 21.12], [5.86, 8.15, 21.16], [0.84, 12.0, 21.2], [4.18, 11.99, 21.2], [5.86, 10.35, 22.52], [2.5, 10.39, 22.52], [0.83, 14.21, 22.63], [4.18, 14.2, 22.63], [5.85, 12.64, 22.77], [2.51, 12.64, 22.83], [2.51, 8.18, 23.34], [5.85, 8.15, 23.46], [0.83, 10.08, 24.07], [4.18, 10.08, 24.07], [4.18, 2.59, 11.65]], "top_of_the_easiest_route_A": [[2.51, 5.13, 0.21], [5.85, 4.46, 0.3], [0.57, 6.38, 0.34], [4.44, 6.38, 0.34], [0.96, 4.14, 1.7], [4.05, 4.14, 1.7], [2.51, 0.21, 1.78], [0.84, 1.82, 1.82], [4.18, 1.82, 1.82], [5.85, 0.26, 1.91], [5.85, 4.04, 24.75], [0.84, 5.6, 24.84], [4.18, 5.6, 24.84], [2.51, 3.99, 24.88], [0.96, 0.36, 24.96], [4.05, 0.36, 24.96], [4.44, 2.61, 26.31], [0.57, 2.6, 26.31], [5.85, 0.68, 26.36], [2.51, 1.35, 26.45], [2.51, 12.69, 0.21], [5.85, 12.02, 0.3], [0.57, 13.94, 0.34], [4.44, 13.94, 0.34], [0.96, 11.7, 1.7], [4.05, 11.7, 1.7], [2.51, 7.77, 1.78], [0.84, 9.38, 1.82], [4.18, 9.38, 1.82], [5.85, 7.82, 1.91], [5.85, 11.6, 24.75], [0.84, 13.16, 24.84], [4.18, 13.16, 24.84], [2.51, 11.55, 24.88], [0.96, 7.92, 24.96], [4.05, 7.92, 24.96], [4.44, 10.16, 26.31], [0.57, 10.16, 26.31], [5.85, 8.24, 26.36], [2.51, 8.91, 26.45], [0.83, 6.3, 2.58], [4.18, 6.3, 2.58], [5.85, 4.36, 3.18], [2.51, 4.4, 3.31], [2.5, 1.29, 3.82], [5.85, 1.29, 3.88], [0.83, 2.86, 4.02], [4.18, 2.85, 4.01], [2.51, 6.6, 4.12], [5.85, 6.56, 4.13], [4.17, 0.63, 5.43], [0.84, 0.64, 5.44], [5.86, 4.35, 5.48], [2.52, 4.34, 5.53], [4.19, 5.93, 5.67], [0.84, 5.92, 5.67], [4.18, 2.83, 6.27], [0.83, 2.84, 6.29], [5.86, 0.89, 6.98], [2.51, 0.9, 7.0], [5.86, 5.37, 7.62], [2.52, 5.37, 7.62], [4.18, 6.96, 7.78], [0.84, 6.94, 7.78], [5.85, 3.1, 7.83], [2.52, 3.1, 7.84], [0.87, 4.71, 9.15], [4.2, 4.73, 9.17], [5.85, 0.85, 9.22], [2.52, 0.88, 9.27], [0.86, 2.44, 9.45], [4.2, 2.44, 9.42], [4.18, 6.95, 10.03], [0.84, 6.89, 10.05], [5.86, 5.09, 10.73], [2.54, 5.01, 10.72], [0.88, 3.52, 11.42], [5.82, 1.82, 11.4], [2.56, 1.95, 11.48], [4.26, 3.54, 11.42], [5.82, 7.25, 11.59], [2.55, 7.19, 11.6], [2.46, 4.95, 12.98], [5.99, 5.03, 12.99], [0.82, 6.74, 13.05], [4.19, 6.63, 13.15], [4.23, 2.96, 13.54], [0.88, 3.02, 13.59], [5.35, 0.7, 13.44], [2.52, 1.21, 13.67], [5.79, 3.74, 15.27], [2.6, 3.49, 15.07], [4.16, 7.42, 15.23], [2.52, 5.8, 15.14], [5.88, 5.95, 15.15], [0.82, 7.35, 15.19], [2.56, 1.36, 15.94], [5.81, 1.28, 15.8], [0.85, 3.22, 16.56], [4.17, 3.28, 16.7], [4.17, 6.32, 17.22], [0.8, 6.31, 17.2], [5.86, 4.8, 17.45], [2.48, 4.76, 17.38], [4.24, 1.03, 17.46], [0.86, 1.04, 17.49], [2.48, 6.95, 18.79], [5.85, 6.94, 18.82], [0.84, 3.23, 18.86], [4.18, 3.24, 18.91], [2.52, 1.65, 19.02], [5.86, 1.65, 19.06], [2.5, 4.75, 19.64], [5.86, 4.74, 19.69], [0.83, 6.66, 20.38], [4.17, 6.66, 20.37], [0.84, 2.19, 20.98], [4.18, 2.19, 21.0], [2.51, 0.6, 21.13], [5.86, 0.61, 21.18], [0.84, 4.45, 21.21], [4.16, 4.46, 21.22], [5.85, 2.81, 22.53], [2.5, 2.84, 22.53], [0.83, 6.66, 22.64], [4.18, 6.66, 22.64], [5.85, 5.1, 22.78], [2.5, 5.09, 22.84], [2.51, 0.63, 23.35], [5.85, 0.6, 23.48], [0.83, 2.52, 24.08], [4.18, 2.53, 24.08], [0.83, 13.86, 2.58], [4.18, 13.86, 2.58], [5.85, 11.92, 3.18], [2.51, 11.96, 3.31], [2.51, 8.85, 3.82], [5.85, 8.86, 3.88], [0.83, 10.41, 4.01], [4.18, 10.42, 4.02], [2.5, 14.16, 4.12], [5.85, 14.12, 4.13], [4.18, 8.19, 5.44], [0.85, 8.18, 5.43], [5.86, 11.9, 5.49], [2.5, 11.9, 5.53], [4.18, 13.47, 5.66], [0.83, 13.49, 5.68], [4.18, 10.39, 6.29], [0.83, 10.39, 6.28], [5.86, 8.46, 7.02], [2.51, 8.46, 7.01], [5.85, 12.92, 7.63], [2.49, 12.92, 7.62], [4.17, 14.5, 7.75], [0.84, 14.52, 7.8], [5.85, 10.66, 7.86], [2.5, 10.66, 7.85], [0.82, 12.29, 9.18], [4.15, 12.24, 9.15], [5.86, 8.47, 9.29], [2.49, 8.44, 9.28], [0.82, 9.99, 9.41], [4.16, 9.99, 9.47], [4.16, 14.43, 9.98], [0.85, 14.52, 10.09], [5.86, 12.49, 10.68], [2.47, 12.57, 10.74], [0.75, 11.05, 11.4], [5.86, 9.55, 11.52], [2.46, 9.49, 11.51], [4.13, 11.1, 11.47], [5.8, 14.62, 11.49], [2.6, 14.75, 11.6], [2.26, 12.51, 12.98], [5.98, 12.44, 12.95], [0.85, 14.46, 13.08], [4.14, 13.86, 13.15], [4.21, 10.27, 13.53], [0.92, 10.53, 13.54], [5.99, 8.73, 13.7], [2.5, 8.68, 13.67], [5.8, 11.0, 15.05], [2.55, 11.0, 15.06], [4.09, 14.85, 15.25], [2.47, 13.27, 15.19], [5.83, 13.32, 15.13], [0.94, 14.96, 15.25], [2.46, 8.86, 15.92], [5.87, 8.85, 15.94], [0.86, 10.84, 16.64], [4.18, 10.77, 16.62], [4.19, 13.84, 17.24], [0.86, 13.88, 17.24], [5.87, 12.27, 17.37], [2.52, 12.28, 17.42], [4.16, 8.58, 17.49], [0.76, 8.6, 17.43], [2.53, 14.51, 18.82], [5.85, 14.5, 18.81], [0.84, 10.79, 18.89], [4.18, 10.78, 18.88], [2.48, 9.21, 19.01], [5.85, 9.2, 19.03], [2.51, 12.3, 19.67], [5.86, 12.29, 19.64], [0.84, 14.22, 20.38], [4.2, 14.22, 20.38], [0.84, 9.75, 20.99], [4.18, 9.74, 20.98], [2.5, 8.16, 21.12], [5.86, 8.16, 21.16], [0.84, 12.02, 21.24], [4.18, 12.01, 21.21], [5.85, 10.36, 22.52], [2.51, 10.4, 22.53], [0.83, 14.22, 22.65], [4.19, 14.21, 22.64], [5.86, 12.65, 22.78], [2.51, 12.65, 22.84], [2.51, 8.19, 23.35], [5.85, 8.15, 23.47], [0.83, 10.09, 24.08], [4.18, 10.09, 24.08], [-0.71, 9.83, 14.15]]}, "notes_on_the_results": {"doubts": ["For C as an interstitial, at the boundary: its lowest form also has Ni and Si of the clean cell over 0.7 Å from any site, as when the guest pushes an atom aside or takes its place. The relaxed hops of its routes don't pass that form, so its barriers assume equilibrium between the forms, and leaving it may take more."]}, "run_times": ["search for forms and paths on the learned potential PET-MAD, 2 runs (225 atoms): 95 to 10,962 s each on 16 vCPUs (AMD EPYC, Intel Xeon).", "r²SCAN relaxations of forms, paths and saddles in the DFT code, 39 runs (225 atoms): 109 to 2,393 s each on 16 vCPUs (AMD EPYC, AMD EPYC 9755, Intel Xeon, Intel Xeon 6975P-C, Intel Xeon Platinum 8488C).", "search for forms and paths on the learned potential PET-MAD, 22 runs (97 to 225 atoms): 3 to 1,156 s each on 8 vCPUs (AMD EPYC, Intel Xeon).", "r²SCAN single point, with a search for lower electronic states, in the DFT code, 17 runs (225 atoms): 54 to 62 s each on one H100.", "PBEsol stresses of the perfect crystal, for its lattice, in the DFT code (8 atoms): 54 s on 16 vCPUs (AMD EPYC).", "PBEsol single point, with a search for lower electronic states, in the DFT code, 5 runs (224 to 225 atoms): 30 to 34 s each on one H100.", "RPBE stresses of the perfect crystal, for its lattice, in the DFT code (8 atoms): 49 s on 16 vCPUs (AMD EPYC).", "RPBE single point, with a search for lower electronic states, in the DFT code, 5 runs (224 to 225 atoms): 30 to 35 s each on one H100.", "r²SCAN single point, with a search for lower electronic states, in the DFT code (224 atoms): 55 s on one H200.", "r²SCAN relaxations of forms, paths and saddles in the DFT code, 13 runs (97 atoms): 145 to 876 s each on 8 vCPUs (AMD EPYC, Intel Xeon).", "r²SCAN single point, with a search for lower electronic states, in the DFT code, 6 runs (96 to 97 atoms): 413 to 1,349 s each on 8 vCPUs (AMD EPYC, Intel Xeon).", "PBEsol single point, with a search for lower electronic states, in the DFT code, 3 runs (96 to 97 atoms): 199 to 574 s each on 8 vCPUs (AMD EPYC, Intel Xeon).", "RPBE single point, with a search for lower electronic states, in the DFT code, 3 runs (96 to 97 atoms): 241 to 624 s each on 8 vCPUs (AMD EPYC, Intel Xeon)."]}